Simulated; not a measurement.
{"material": "Fm-3m LaN(100) on R-3c Al₂O₃(11-23)", "family": "junctions of semiconductors and insulators", "design": {"substrate": "Al2O3", "film": "LaN", "fit": 1}, "method": "One abrupt interface between two stoichiometric slabs in vacuum, at 0 K, with the film strained to the substrate. Indices are on the axes of each space group's standard setting. Each crystal was relaxed beforehand in r²SCAN+rVV10 in VASP. The learned potential PET-MAD ranked its faces and endings, and with D3 chose the arrangement, and but for magnetic metals and some other magnets set the film's thinning and inner displacements and each slab's far face, which DFT holds as they are. r²SCAN+rVV10 in our DFT code (PAW, 480 eV, dipole correction) relaxed up to 6 Å on each side of the interface, and the same atoms of each slab alone, for up to three pairs of endings. The values are those of the pair with the highest work of separation less the cost of its two cuts, which is the potential's less what the bare slabs gain in DFT. Band edges are those of the unstrained bulk crystals in HSE06, plus any spin–orbit shift from r²SCAN in VASP, lined up by the atoms' potentials in each slab's middle, and followed to the interface along any field there.", "check_against_measurements": {"summary": "The valence offsets were compared with published measurements on 103 pairs, whatever face was measured, and the conduction offsets on 40, many of them derived from measured gaps. They were 0.91 and 0.93 eV off (root mean square). Half of the valence offsets were within 0.38 eV, but 19 missed by over 1 eV, and the worst by 3.9 eV. Sorted afterwards, those with a face that is said to be made neutral by a partly filled plane, or with a warning of a field, did no better than predicting no change, and those with a gap of over 6 eV were about 1.2 eV off. The work and the dipole are unchecked. About a fifth of the library was added after this comparison: most of its magnets, ordered alloys and semimetals, every crystal of over 24 atoms, and those with Pr, Nd or a noble gas.", "properties": {"valence offset": {"bar": "missed, with a mean error in a change of 0.92 eV, against a bar of 0.35 and 1.76 for predicting no change", "least_change_taken_as_resolved": "0.95 eV"}, "conduction offset": {"bar": "missed, with a mean error in a change of 0.70 eV, against a bar of 0.35 and 1.42 for predicting no change", "least_change_taken_as_resolved": "0.95 eV"}}}, "known_limit": "Our DFT code often warns that a k-mesh, which is shifted off Γ, lacks the crystal's symmetry. For 107 bulk crystals with that warning, the HSE06 gaps were within 0.1 eV of VASP's. Its effect on the slabs is untested.", "warnings": ["Nothing tests how far the two crystals would react in time, or whether this interface could be grown. Other faces, endings or oxygen contents can give very different values."], "caution": "Some of these results are doubtful; see the notes after them.", "substrate": {"formula": "Al2O3", "space_group": "R-3c", "lattice_lengths_A": [4.749, 4.749, 12.952], "face": "(11-23)", "cells_in_the_ending": 1, "outer_planes_before_relaxing": "Al, AlO₃ at 0.8 Å, AlO₃ at 1.1 Å, Al₂ at 2.0 Å (the cut goes through a plane of Al₂, and leaves it partly filled, with Al)", "on_the_relaxed_bare_face": "each element's outermost atom lies at a depth of 0.0 Å for O and 0.0 Å for Al", "hse06_gap_eV": 8.2, "r2scan_rvv10_gap_without_spin_orbit_coupling_eV": 7.18, "spin_orbit_coupling_included": false, "bare_ionisation_energy_eV": 7.59, "bare_electron_affinity_eV": -0.61}, "film": {"formula": "LaN", "space_group": "Fm-3m", "lattice_lengths_A": [5.29, 5.29, 5.29], "face": "(100)", "cells_in_the_ending": 1, "outer_planes_before_relaxing": "LaN, LaN at 2.6 Å", "on_the_relaxed_bare_face": "each element's outermost atom lies at a depth of 0.0 Å for La and 0.2 Å for N", "note": "The lattice lengths are the unstrained crystal's, and the bare levels the strained film's.", "hse06_gap_eV": 0.64, "r2scan_rvv10_gap_without_spin_orbit_coupling_eV": 0.13, "spin_orbit_coupling_included": true, "bare_ionisation_energy_eV": 3.18, "bare_electron_affinity_eV": 2.54}, "fit": "3 cells of LaN(100) on 1 of Al₂O₃(11-23), with [001] along [01-1-1], in 40.5 Å² and 134 atoms; the film is strained by +1.0% and −4.4% in the plane and +1.4% along its normal", "values": {"valence_offset_eV": 3.69, "conduction_offset_eV": -3.87, "work_of_separation_J_per_m2": 2.2, "shortest_distance_across_A": 1.82, "interface_dipole_eV": -0.72, "alignment": "straddling (type I), with the lower conduction edge in LaN and the higher valence edge in LaN"}, "standard_errors": {}, "definitions": {"valence_offset_eV": "The film's valence edge less the substrate's.", "conduction_offset_eV": "The film's conduction edge less the substrate's.", "work_of_separation_J_per_m2": "The energy to part the interface into two relaxed slabs, with the film still strained.", "shortest_distance_across_A": "The shortest distance between an atom of the substrate and one of the film.", "interface_dipole_eV": "How far joining raises the film's levels against the substrate's, from where a common vacuum level puts them."}, "search": ["the learned potential PET-MAD, with D3's dispersion, relaxed 32 placings, and has a work of separation of 2.29 J/m² for this one", "Al₂O₃ ends, before relaxing and in one cell of its face, in Al, AlO₃ at 0.8 Å, AlO₃ at 1.1 Å, Al₂ at 2.0 Å (the cut goes through a plane of Al₂, and leaves it partly filled, with Al)", "LaN ends, before relaxing and in one cell of its face, in LaN, LaN at 2.6 Å"], "other_endings": [], "bonding": "shortest distance across 1.82 Å (N–Al, the film's atom first); contacts within 1.17 times their covalent radii and 0.7 Å of both atoms' shortest: N–Al 2.5 per nm² at 1.82 Å, La–O 9.9 per nm² at 2.50–2.99 Å, La–Al 2.5 per nm² at 3.13 Å", "structure": {"cell_A": [[5.115, 0.0, 0.0], [2.205, 7.925, 0.0], [0.0, 0.0, 51.84]], "symbols": "Al O Al O O Al O O O Al Al O O O Al Al O O O Al Al O O O Al Al O O O Al Al O O O Al Al O O O Al Al O O O Al Al O O O Al Al O Al O O Al O O O Al Al O O O Al Al O O O Al Al O O O Al Al O O O Al La N La N La N La N La N La N La N La N La N La N La N La N La N La N La N La N La N La N La N La N La N La N La N La N La N La N La N", "substrate_atoms": 80, "positions_from_the_learned_potential_A": [[4.42, 0.34, 6.55], [2.74, 0.62, 6.56], [2.48, 4.96, 6.9], [3.43, 3.36, 6.72], [4.1, 5.74, 6.74], [2.05, 2.3, 7.04], [6.19, 3.88, 6.83], [0.41, 1.46, 7.06], [6.71, 6.6, 6.98], [4.78, 6.99, 7.76], [4.71, 4.22, 7.73], [2.78, 4.92, 8.73], [3.49, 7.65, 8.86], [2.01, 2.16, 8.89], [5.37, 1.39, 8.92], [2.02, 6.52, 9.11], [3.9, 0.23, 8.99], [5.4, 5.72, 9.03], [4.57, 3.01, 9.2], [2.79, 3.53, 9.87], [2.47, 0.74, 10.1], [0.64, 1.24, 10.77], [1.32, 4.02, 10.92], [2.0, 6.44, 10.92], [5.32, 5.63, 10.92], [5.0, 2.88, 11.16], [3.88, 4.5, 11.16], [3.21, 2.07, 11.16], [4.56, 7.27, 11.33], [2.77, 7.77, 11.96], [2.44, 5.01, 12.2], [5.76, 5.51, 12.84], [4.23, 0.36, 13.0], [4.91, 2.79, 13.0], [3.12, 1.98, 13.0], [5.0, 7.15, 13.24], [1.68, 0.84, 13.24], [3.21, 6.34, 13.24], [2.35, 3.61, 13.41], [5.68, 4.11, 14.05], [5.35, 1.36, 14.28], [3.56, 1.86, 14.92], [4.23, 4.63, 15.08], [4.91, 7.06, 15.08], [3.12, 6.25, 15.09], [2.79, 3.49, 15.32], [1.68, 5.11, 15.32], [1.0, 2.68, 15.32], [2.35, 7.88, 15.49], [3.47, 0.46, 16.13], [5.35, 5.63, 16.36], [3.56, 6.12, 17.0], [0.91, 2.59, 17.17], [2.03, 0.97, 17.17], [2.7, 3.4, 17.17], [2.8, 7.78, 17.4], [4.59, 1.46, 17.39], [6.13, 6.94, 17.38], [5.27, 4.22, 17.58], [3.48, 4.72, 18.21], [3.13, 1.97, 18.44], [1.34, 2.45, 19.14], [2.03, 5.24, 19.28], [2.7, 7.68, 19.26], [6.07, 6.83, 19.18], [5.68, 4.08, 19.5], [4.61, 5.72, 19.46], [3.92, 3.27, 19.52], [3.12, 0.54, 19.53], [1.16, 1.13, 20.46], [3.22, 6.29, 20.52], [6.51, 6.78, 21.23], [4.85, 1.51, 21.54], [5.53, 4.04, 21.38], [3.88, 3.17, 21.42], [3.4, 0.46, 21.28], [2.45, 2.03, 21.59], [4.0, 7.56, 21.49], [3.06, 4.85, 21.75], [6.48, 5.28, 22.18], [4.07, 0.07, 45.29], [1.52, 0.06, 45.18], [1.51, 0.07, 42.72], [4.07, 0.07, 42.81], [4.07, 0.07, 40.11], [1.51, 0.07, 40.11], [1.51, 0.07, 37.42], [4.07, 0.07, 37.42], [4.07, 0.07, 34.74], [1.51, 0.07, 34.74], [1.51, 0.07, 32.06], [4.07, 0.07, 32.06], [4.07, 0.07, 29.38], [1.51, 0.07, 29.38], [1.52, 0.1, 26.82], [4.09, 0.03, 26.68], [4.12, 0.11, 24.3], [1.52, 0.23, 24.47], [1.4, 2.71, 45.29], [3.96, 2.71, 45.18], [3.95, 2.71, 42.72], [1.4, 2.71, 42.81], [1.39, 2.71, 40.11], [3.95, 2.71, 40.11], [3.95, 2.71, 37.42], [1.39, 2.71, 37.42], [1.39, 2.71, 34.74], [3.95, 2.71, 34.74], [3.95, 2.71, 32.06], [1.39, 2.71, 32.06], [1.39, 2.71, 29.38], [3.95, 2.71, 29.38], [3.93, 2.74, 26.69], [1.39, 2.79, 26.85], [1.39, 2.5, 23.81], [3.92, 2.89, 24.2], [3.83, 5.35, 45.29], [6.39, 5.35, 45.18], [6.39, 5.35, 42.72], [3.83, 5.35, 42.81], [3.83, 5.35, 40.11], [6.39, 5.35, 40.11], [6.39, 5.35, 37.42], [3.83, 5.35, 37.42], [3.83, 5.35, 34.74], [6.39, 5.35, 34.74], [6.39, 5.35, 32.06], [3.83, 5.35, 32.06], [3.83, 5.35, 29.38], [6.39, 5.35, 29.38], [6.4, 5.28, 26.78], [3.83, 5.34, 26.71], [3.84, 5.36, 24.18], [6.34, 5.49, 23.97]], "relaxed_positions_A": [[4.42, 0.34, 6.55], [2.74, 0.62, 6.56], [2.48, 4.96, 6.9], [3.43, 3.36, 6.72], [4.1, 5.74, 6.74], [2.05, 2.3, 7.04], [6.19, 3.88, 6.83], [0.41, 1.46, 7.06], [6.71, 6.6, 6.98], [4.78, 6.99, 7.76], [4.71, 4.22, 7.73], [2.78, 4.92, 8.73], [3.49, 7.65, 8.86], [2.01, 2.16, 8.89], [5.37, 1.39, 8.92], [2.02, 6.52, 9.11], [3.9, 0.23, 8.99], [5.4, 5.72, 9.03], [4.57, 3.01, 9.2], [2.79, 3.53, 9.87], [2.47, 0.74, 10.1], [0.64, 1.24, 10.77], [1.32, 4.02, 10.92], [2.0, 6.44, 10.92], [5.32, 5.63, 10.92], [5.0, 2.88, 11.16], [3.88, 4.5, 11.16], [3.21, 2.07, 11.16], [4.56, 7.27, 11.33], [2.77, 7.77, 11.96], [2.44, 5.01, 12.2], [5.76, 5.51, 12.84], [4.23, 0.36, 13.0], [4.91, 2.79, 13.0], [3.12, 1.98, 13.0], [5.0, 7.15, 13.24], [1.68, 0.84, 13.24], [3.21, 6.34, 13.24], [2.35, 3.61, 13.41], [5.68, 4.11, 14.05], [5.35, 1.36, 14.28], [3.56, 1.86, 14.92], [4.23, 4.63, 15.08], [4.91, 7.06, 15.08], [3.12, 6.25, 15.09], [2.79, 3.49, 15.32], [1.68, 5.11, 15.32], [1.0, 2.68, 15.32], [2.35, 7.88, 15.49], [3.47, 0.46, 16.13], [5.35, 5.63, 16.36], [3.56, 6.12, 17.0], [0.91, 2.59, 17.17], [2.03, 0.97, 17.17], [2.7, 3.4, 17.17], [2.8, 7.78, 17.41], [4.59, 1.46, 17.39], [6.13, 6.94, 17.38], [5.27, 4.22, 17.58], [3.48, 4.72, 18.21], [3.14, 1.97, 18.44], [1.35, 2.45, 19.14], [2.04, 5.24, 19.27], [2.71, 7.68, 19.27], [6.07, 6.83, 19.19], [5.69, 4.08, 19.51], [4.62, 5.71, 19.47], [3.92, 3.27, 19.51], [3.11, 0.54, 19.54], [1.18, 1.12, 20.45], [3.23, 6.28, 20.53], [6.52, 6.78, 21.21], [4.87, 1.52, 21.52], [5.53, 4.04, 21.38], [3.88, 3.18, 21.39], [3.42, 0.46, 21.28], [2.47, 2.02, 21.59], [4.02, 7.55, 21.5], [3.05, 4.83, 21.75], [6.47, 5.29, 22.19], [4.02, 0.08, 45.49], [1.46, 0.08, 45.39], [1.46, 0.08, 42.93], [4.02, 0.08, 43.01], [4.02, 0.08, 40.31], [1.46, 0.08, 40.31], [1.46, 0.08, 37.63], [4.02, 0.08, 37.63], [4.02, 0.08, 34.94], [1.46, 0.08, 34.94], [1.46, 0.08, 32.26], [4.02, 0.08, 32.26], [4.02, 0.08, 29.58], [1.46, 0.08, 29.58], [1.47, 0.12, 26.91], [4.04, 0.01, 26.69], [4.05, 0.11, 24.34], [1.45, 0.32, 24.58], [1.34, 2.72, 45.49], [3.9, 2.72, 45.39], [3.9, 2.72, 42.93], [1.34, 2.72, 43.01], [1.34, 2.72, 40.31], [3.9, 2.72, 40.31], [3.9, 2.72, 37.63], [1.34, 2.72, 37.63], [1.34, 2.72, 34.94], [3.9, 2.72, 34.94], [3.9, 2.72, 32.26], [1.34, 2.72, 32.26], [1.34, 2.72, 29.58], [3.9, 2.72, 29.58], [3.88, 2.75, 26.78], [1.33, 2.84, 27.08], [1.34, 2.51, 23.77], [3.91, 2.91, 24.27], [3.78, 5.36, 45.49], [6.34, 5.36, 45.39], [6.34, 5.36, 42.93], [3.78, 5.37, 43.01], [3.78, 5.36, 40.31], [6.34, 5.36, 40.31], [6.34, 5.36, 37.63], [3.78, 5.36, 37.63], [3.78, 5.36, 34.94], [6.34, 5.36, 34.94], [6.34, 5.36, 32.26], [3.78, 5.36, 32.26], [3.78, 5.36, 29.58], [6.34, 5.36, 29.58], [6.36, 5.29, 26.88], [3.78, 5.33, 26.73], [3.81, 5.35, 24.21], [6.32, 5.5, 23.99]], "largest_force_eV_per_A": 0.064}, "notes_on_the_results": {"warnings": ["Al₂O₃'s bare levels, and so the dipole, are those of its partly filled plane, and may be far from a real surface's. So may the line-up, where the crystals hardly bond."]}, "run_times": ["structure search with the learned potential PET-MAD and D3 (134 atoms): 251 s on 16 vCPUs (Intel Xeon).", "r²SCAN+rVV10 potentials and edges of a bulk crystal in our DFT code, 2 runs (2 to 10 atoms): 3 to 8 s each on 16 vCPUs (AMD EPYC).", "HSE06 band edges of a bulk crystal in our DFT code, 2 runs (2 to 10 atoms): 4 to 20 s each on 16 vCPUs (AMD EPYC, Intel Xeon).", "r²SCAN+rVV10 relaxation of a slab in our DFT code, 3 runs (54 to 134 atoms): 39 to 284 s each on 16 vCPUs (AMD EPYC).", "r²SCAN+rVV10 single point of a slab in our DFT code, 3 runs (54 to 134 atoms): 25 to 143 s each on 16 vCPUs (AMD EPYC)."]}